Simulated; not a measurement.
{"reaction": "Al(CH3)2Cl + CH3CH2OH → Al(CH3CH2O)(CH3)2 + HCl", "what": "Protolysis in the gas: the CH3CH2O of CH3CH2OH takes the place of Cl on Al, and that leaves with its H.", "about": "One reaction of two uncharged molecules in the gas. The first is a precursor for atomic layer or chemical vapour deposition, a fragment of one or the product of its earlier exchanges, and the other a co-reactant, etchant, by-product or radical that it may meet. Such reactions run where doses overlap, and are only analogues of those on a surface. The reaction was listed by rule, so the same pair may react faster in another way, and its molecules may never have been made. Each is taken as a monomer, though some, such as BH3 and many of Al's, dimerise. Formulas show which atoms are joined, and no multiple bonds.", "method": {"program": "PySCF 2.15.1, in Gaussian basis sets with density fitting. Elements beyond Kr have scalar-relativistic core potentials, and lighter ones no relativity.", "search": "The learned potential OrbMol-v2 searched each molecule's shapes, conformers and spins. It sought the path from random guesses with the bonds half made, and by drawing the free molecules together, and followed each saddle down on both sides. Isomers of one complex are taken to interconvert freely.", "structures": "The lowest few forms of each molecule and the lowest path's saddles were relaxed in ωB97X-D3(BJ), in def2-TZVP with def2-SVP on C and H. So were that path's intermediates, and the reactants' complex and the deepest one where the potential binds them by over 34 kJ/mol, in one whole spin. That functional also gave the harmonic vibrations (by finite differences), the dipoles, the Mayer bond orders and the Hirshfeld charges, whose free atoms are spherical, spin-restricted Hartree–Fock ones.", "energies": "Single points on those structures in def2-TZVPD, with no counterpoise correction. ωB97M-V is the main method, and each molecule has the spin that is lowest in it. Open shells are unrestricted, and so is a singlet saddle, pair's complex or molecule with a partly filled d shell, where ωB97X-D3(BJ) finds that lower. Those states were tested for stability only in that functional, from which the others start. The d⁰ molecules of Cr, Ru and Os were tested too, unless a doubt says otherwise, but are taken as open shells only where all four functionals prefer that by 8 kJ/mol or more, since exact exchange favours it. Other singlet molecules are restricted and untested. r²SCAN has no exact exchange, and usually puts barriers too low. Spin–orbit coupling is left out, but for the levels of free O, OH and halogen atoms, which are from separate first-order PBE0 runs in our DFT code.", "CCSD(T)": "On restricted Hartree–Fock orbitals with a frozen core, in def2-TZVPP, plus MP2's change on going to def2-QZVPP. It isn't extrapolated to a complete basis. Transition metals' outer s and p shells, and the d shells of Ga to Br and In to I, are correlated in these valence bases with no counterpoise correction, which overbinds their saddles and complexes (by up to 26 kJ/mol, or 39%, in a few tests in MP2).", "thermal_terms": "Ideal gases at 1 bar, of rigid rotors with unscaled harmonic vibrations, each in one conformer. The entropy of modes under about 100 cm⁻¹ is damped by Grimme's formula. All the methods share these terms.", "rates": "Transition-state theory from the free reactants over each saddle, with Eckart's tunnelling. That is in series with their meeting, as hard spheres 5 Å across, and with the products' parting, by detailed balance with such a meeting (or for a single product, with its falling apart at kT/h). They're forward rates, in the limit of high pressure, with any complex in a steady state. An error of 10 kJ/mol changes one eightfold at 300 °C. The shared entropies' error can be tenfold too, and isn't in the spread."}, "known_errors": ["Against measurements on small molecules, ωB97M-V missed three of our five marks. Its reaction enthalpies are off by 7 kJ/mol on average (8%) in 27 cases with no transition metal, which passed, and by 20 (24%) in 14 with one, which missed. Its 16 rates of abstraction are off threefold on average, which passed. Its 12 other rates are off twentyfold, and their changes between like cases by 106%, which missed. The worst are its only two of transition metals: Ti(NMe2)4 with NH3 is ten million times too slow, for no known reason, and Fe(CO)4 with H2, which changes spin, 20,000 times too fast. Its 20 activation energies are off by 7 kJ/mol (42%), which missed. In that order CCSD(T), which lacks that Ti case, is off by 6%, 16%, elevenfold, eightfold and 21%. Four more cases have no calculated rate. Nearly all the rates are of silanes and germanes, and none is of Mo, W, Ru, Rh or Ir, nor of an exchange between centres, a silylation, an addition to an oxo or a transfer of O.", "In 47 random cases with a rate, most of them small, a separate search from other random starts gave one over ten times higher in 1 (2%), by 300,000 times, and over ten times lower in 2.", "DFT refines only the potential's lowest saddle for a stage, unless that fails. "], "molecules": {"Al(CH3)2Cl": {"spin": "singlet", "reacting_bonds": ["Al–Cl 2.11 Å, order 1.14"], "charges_e": ["Al +0.58"], "dipole_D": 2.18, "symmetry_number": 2}, "CH3CH2OH": {"spin": "singlet", "reacting_bonds": ["H–O 0.96 Å, order 0.98"], "dipole_D": 1.66, "symmetry_number": 1}, "Al(CH3CH2O)(CH3)2": {"spin": "singlet", "reacting_bonds": ["Al–O 1.70 Å, order 1.14"], "charges_e": ["Al +0.61"], "dipole_D": 1.03, "symmetry_number": 1}, "HCl": {"spin": "singlet", "reacting_bonds": ["H–Cl 1.28 Å, order 0.99"], "dipole_D": 1.26, "symmetry_number": 1}}, "reaction_enthalpy_at_298_K_kJ_mol": {"ωB97M-V": 27.5, "PW6B95-D3(BJ)": 29.4, "PBE0-D3(BJ)": 32.7, "r²SCAN-D4": 28.1, "CCSD(T)": 25.7, "range": "7.0 kJ/mol, 24% of their mean size", "signs": "agree"}, "of_which_zero_point_kJ_mol": -10.4, "reaction_entropy_at_298_K_J_mol_K": -16.6, "ωB97M-V_reaction_free_energy_at_1_bar_kJ_mol": {"100 °C": 34.2, "200 °C": 36.6, "300 °C": 39.0, "400 °C": 41.4}, "paths": [{"whole_spin": "singlet", "tries": 72, "path": "The lowest found. A lower one may exist.", "stages": [{"no_barrier": "On the potential the free products can fall together into the reactants' complex with no barrier. ωB97X-D3(BJ) single points at 22 places on that approach, from +2 to -152 kJ/mol over those molecules in their lowest spins, show none over 4 kJ/mol, though one between two of them wouldn't show, and that functional and basis tend to bind more than ωB97M-V does."}], "lowest_complexes_found": [{"what": "the reactants' complex", "enthalpy_over_the_free_reactants_at_298_K_kJ_mol": {"ωB97M-V": -100.1, "PW6B95-D3(BJ)": -97.1, "PBE0-D3(BJ)": -97.2, "r²SCAN-D4": -100.8, "range": "3.7 kJ/mol, 4% of their mean size", "signs": "agree"}, "entropy_at_298_K_J_mol_K": -165.9, "parting": ["Al–Cl 2.16 Å, order 1.01", "H–O 0.97 Å, order 0.93"], "forming": ["Al–O 1.97 Å, order 0.47", "H–Cl 3.58 Å, order 0.00"], "charge_on_the_first_reactants_atoms_e": -0.3}]}], "rates": {"no_saddle": "The methods enter only by the reaction's free energy, so their agreement says nothing of the rate's error.", "°C": [100, 200, 300, 400], "log10_rate_constant_cm3_per_molecule_and_s": {"ωB97M-V": [-14.2, -13.4, -12.8, -12.5], "PW6B95-D3(BJ)": [-14.4, -13.6, -13.0, -12.6], "PBE0-D3(BJ)": [-14.9, -13.9, -13.3, -12.9], "r²SCAN-D4": [-14.3, -13.4, -12.9, -12.5], "CCSD(T)": [-13.9, -13.2, -12.7, -12.3], "range": [1.0, 0.7, 0.6, 0.6]}, "ωB97M-V_log10_chance_per_collision": [-4.8, -4.0, -3.5, -3.2], "ωB97M-V_limited_at_300_°C_by": "the products' parting, so this is only a ceiling, and the need to line up can make the real rate far lower"}, "run_times": ["search over shapes, conformers and spins, with the learned potential OrbMol-v2, 4 runs (2 to 17 atoms): 10 to 50 s each on 4 vCPUs (AMD EPYC, Intel Xeon).", "ωB97X-D3(BJ) relaxations and vibrations, and single points in four functionals, in PySCF, 3 runs (2 to 10 atoms): 8 to 141 s each on 4 vCPUs (AMD EPYC, Intel Xeon).", "ωB97X-D3(BJ) relaxations and vibrations, and single points in four functionals, in PySCF (17 atoms): 395 s on 8 vCPUs (AMD EPYC).", "search for a reaction's path, with the learned potential OrbMol-v2 (19 atoms): 707 s on 16 vCPUs (AMD EPYC).", "ωB97X-D3(BJ) single points along a path, in PySCF (19 atoms): 215 s on 8 vCPUs (AMD EPYC).", "ωB97X-D3(BJ) relaxation of a complex, its vibrations, and single points in four functionals, in PySCF (19 atoms): 729 s on 8 vCPUs (AMD EPYC).", "CCSD(T) in a triple-zeta basis, and MP2 in that and a quadruple-zeta one, in PySCF (10 atoms): 167 s on 8 vCPUs (AMD EPYC).", "CCSD(T) in a triple-zeta basis, and MP2 in that and a quadruple-zeta one, in PySCF, 2 runs (2 to 9 atoms): 4 to 73 s each on 4 vCPUs (AMD EPYC, Intel Xeon).", "CCSD(T) in a triple-zeta basis, and MP2 in that and a quadruple-zeta one, in PySCF (17 atoms): 920 s on 16 vCPUs (AMD EPYC)."]}